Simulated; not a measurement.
{"formula": "Ba4LuRe2O12", "space_group": "R-3m", "property": "a calculation that gave no result", "of": {"calculation": "the phonons' Boltzmann equation", "settings": {"functional": "r2SCAN", "temperature": 300, "grain": 100}}, "method": {"name": "the phonons' Boltzmann equation, for the crystal as relaxed in r²SCAN", "program": "dft"}, "notes": ["The remaining notes are on the crystal's structure and ground state.", "Without a U, r²SCAN can turn an insulating oxide or halide with moments into a metal.", "r²SCAN can give a metal moments that are too large, or that the real one lacks, and can choose the wrong order."], "caution": "The crystal's structure or ground state is in some doubt; see the notes after the results.", "structure": {"cell": {"a": 5.807, "c": 28.079}, "sites": [["Ba", "6c", 0, 0, 0.1336], ["Ba", "6c", 0, 0, 0.2893], ["Lu", "3a", 0, 0, 0], ["Re", "6c", 0, 0, 0.4212], ["O", "18h", 0.1553, 0.8447, 0.622], ["O", "18h", 0.1563, 0.8437, 0.4547]], "relaxed_in": "r²SCAN", "starting_structure": "a guess, made by putting other elements into another crystal's structure, and relaxing or resizing it with learned potentials"}, "ground_state": {"method": "r²SCAN", "program": "dft", "energy_above_hull_meV_per_atom": 0, "magnetic_order": "ferromagnetic"}, "notes_on_the_results": {"notes": ["The conductivity isn't settled, since in 2 of the first 2 pairs of displaced supercells the electrons settled with other magnetic moments than the crystal's at rest. The supercells have other k-points and another smearing than the ground state, which can change a metal's moments too.", "The remaining notes are on the crystal's structure and ground state.", "The Re ions lie on a symmetry axis and, by a rough count from the net moment, may have their d level partly filled. Uniform strains that split it led to no clearly lower state, but no run started from a Jahn–Teller distortion that alternates from ion to ion. So r²SCAN could have missed a gap that needs such a distortion, or an order of the orbitals or charges.", "The ground state's Fermi level lies about 0.3 eV above a gap of about 2.4 eV, with 1 electron between them for every 19 atoms.", "Spin–orbit coupling takes the ground state's density of states at the Fermi level from 0.27 to 0.34 per eV per atom."]}, "run_times": {"this_calculation": ["Drawing of randomly displaced supercells: 2 s on 4 vCPUs (AMD EPYC).", "r²SCAN single point, 4 runs (spin-polarised): from 1.7 min (57 atoms, 3×3×3 k-mesh) to 3.4 min (95 atoms, 15 k-points) on 16 vCPUs (Intel Xeon), summing to 8.9 min.", "Together these used 2.4 vCPU-hours."]}}